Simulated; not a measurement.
{"formula": "Sr2PdSn2O8", "space_group": "C2/m", "property": "lattice thermal conductivity", "of": {"temperature_K": 600}, "method": {"name": "the phonons' Boltzmann equation with three-phonon, four-phonon and isotope scattering, and wave-like tunnelling between branches, on forces from r²SCAN", "program": "The DFT code, phono3py 4.13 and FourPhonon 1.3, with our own scripts for the force constants", "known_error": "In our test of r²SCAN near 300 K on 44 crystals that are bonded in three dimensions, it lay typically 13% above single crystals' measured values and 50% above polycrystals', and one in ten was off by a factor of 2."}, "notes": ["The crystal is taken as perfectly ordered, and any mixing of its elements on one kind of site, as in a solid solution, would usually lower the conductivity, and greatly if their masses differ widely.", "The conductivity is a mean over directions, for the perfect lattice as it is at 0 K, whether or not that survives to this temperature.", "The force constants were fitted to the forces in 108 randomly displaced supercells, with Born charges found by perturbation theory with r²SCAN.", "The strongest bonds set the cubic forces' share, which says little of a loosely held atom.", "The carriers' medians are weighted by the heat that each mode carries, and that of the free path needn't be the product of the other two. These medians follow whichever modes still carry the heat, so more scattering can raise them.", "Branches are counted from the lowest at each wavevector.", "The phonons' mesh has 630 wavevectors, and a listed mode's share of the heat is that of all its equivalent wavevectors together. The modes nearest Γ also stand for the longer waves that the mesh misses, so their shares, and those of the lowest frequencies, depend on the mesh.", "Tunnelling between branches is in the conductivity, and is left out of the shares of the heat and of the medians.", "An element's sites are numbered in the order in which the structure lists them.", "Wavevectors q are in the reciprocal axes of the conventional cell.", "The values leave out spin–orbit coupling.", "The remaining notes are on the crystal's structure and ground state.", "The gap of an oxide of Zn, Cd, In or tetravalent Sn in r²SCAN is often half the real one."], "values": {"conductivity_W_per_m_K": 5.0, "conductivity_by_axis_W_per_m_K": {"a": 3.8, "b": 5.6, "c": 5.7}, "principal_conductivities_W_per_m_K": [3.6, 5.6, 5.7], "isotopically_pure_conductivity_W_per_m_K": 5.0, "conductivity_in_100_nm_grains_W_per_m_K": 3.4, "conductivity_by_axis_within_one_100_nm_grain_W_per_m_K": {"a": 2.6, "b": 3.9, "c": 3.8}, "frequency_below_which_heat_is_carried_in_100_nm_grains_cm-1": {"50%": 70, "90%": 187}, "percent_of_heat_by_the_lowest_three_branches_in_100_nm_grains": 72, "lattice_thermal_diffusivity_mm2_per_s": 1.9, "isochoric_heat_capacity_MJ_per_m3_K": 2.66, "heat_carriers": {"median_free_path_nm": 36, "median_speed_km_per_s": 2.9, "median_lifetime_ps": 11, "percent_of_heat_capacity_that_carries_half_the_heat": 0.68}, "frequency_below_which_heat_is_carried_cm-1": {"50%": 57, "90%": 149}, "percent_of_heat_by_frequency_cm-1": {"0 to 25": 12, "25 to 50": 31, "50 to 75": 26, "75 to 100": 11, "100 to 125": 5, "125 to 150": 4, "150 to 175": 3, "175 to 200": 1, "200 to 225": 1, "225 to 250": 1, "over 250": 5}, "percent_of_heat_by_branch": {"1": 21, "2": 33, "3": 27, "4": 3, "5": 2, "6": 2, "7 to 39": 13}, "modes_that_carry_the_most_heat": [{"branch": 3, "at": "q = (0, 1/7, 0)", "equivalent_wavevectors": 2, "frequency_cm-1": 45, "speed_km_per_s": 5.9, "lifetime_ps": 30, "percent_of_heat": 3.2}, {"branch": 2, "at": "q = (1/5, 0, −1/9)", "equivalent_wavevectors": 2, "frequency_cm-1": 22, "speed_km_per_s": 3.1, "lifetime_ps": 110, "percent_of_heat": 2.8}, {"branch": 3, "at": "q = (1/5, 0, 0)", "equivalent_wavevectors": 2, "frequency_cm-1": 32, "speed_km_per_s": 5.2, "lifetime_ps": 41, "percent_of_heat": 2.5}, {"branch": 3, "at": "q = (1/5, 1/7, −1/9)", "equivalent_wavevectors": 4, "frequency_cm-1": 62, "speed_km_per_s": 5.5, "lifetime_ps": 16, "percent_of_heat": 2.3}, {"branch": 2, "at": "q = (0, 1/7, 0)", "equivalent_wavevectors": 2, "frequency_cm-1": 25, "speed_km_per_s": 3.2, "lifetime_ps": 69, "percent_of_heat": 2.2}, {"branch": 3, "at": "q = (0, 0, 1/9)", "equivalent_wavevectors": 2, "frequency_cm-1": 41, "speed_km_per_s": 5.5, "lifetime_ps": 26, "percent_of_heat": 2.2}, {"branch": 3, "at": "q = (1/5, 1/7, 0)", "equivalent_wavevectors": 4, "frequency_cm-1": 51, "speed_km_per_s": 5.5, "lifetime_ps": 15, "percent_of_heat": 2.2}, {"branch": 2, "at": "q = (1/5, 1/7, 0)", "equivalent_wavevectors": 4, "frequency_cm-1": 30, "speed_km_per_s": 3.1, "lifetime_ps": 42, "percent_of_heat": 2.0}], "heat_capacity_weighted_anharmonic_linewidth_percent_of_frequency": 2.5, "cubic_forces_at_classical_thermal_displacements_percent_of_harmonic": 21, "four_phonon_percent_of_heat_carrying_phonons_scattering": 7, "tunnelling_percent_of_conductivity": 7}, "structure": {"cell": {"a": 11.816, "b": 6.421, "c": 5.283, "beta": 109.82}, "sites": [["Sr", "4i", 0.2807, 0, 0.8412], ["Pd", "2a", 0, 0, 0], ["Sn", "4h", 0, 0.2597, 0.5], ["O", "4i", 0.0944, 0, 0.3967], ["O", "4i", 0.3891, 0, 0.5224], ["O", "8j", 0.1002, 0.2134, 0.8951]], "relaxed_in": "r²SCAN", "starting_structure": "a guess, made by putting other elements into another crystal's structure, and relaxing or resizing it with learned potentials"}, "ground_state": {"method": "r²SCAN", "program": "dft", "energy_above_hull_meV_per_atom": 0, "magnetic_order": "none"}, "notes_on_the_results": {"notes": ["The direction of the lowest principal value lies 2° from the normal to b and c.", "The conductivity would be 7% higher without four-phonon scattering, and unchanged in the relaxation-time approximation.", "Our own correction for the longest sound waves, which phono3py's mesh samples poorly, gives 14% of the conductivity.", "The grains' walls are taken to scatter every phonon. The conductivity in grains includes 0.33 W/(m K) of tunnelling, which was calculated again with the walls' scattering added to the modes' widths. The values by axis within one grain include tunnelling.", "Tunnelling isn't calculated again for the mean values without four-phonon scattering and with one isotope of each element, but is held at 0.33 W/(m K).", "By the fitted force constants, the lowest optical mode at Γ is 111 cm⁻¹, with 53% of its kinetic energy on Sn and 38% on Sr; and the lowest mode of the waves that double the cell, at q = (1/2, 1/2, 1/2), is 57 cm⁻¹, with 44% of its kinetic energy on Sr, 21% on O (11% on O2), 21% on Sn and 14% on Pd. A mode can be low because its atoms are heavy, so these shares needn't show which atom is held most loosely.", "A separate calculation of its harmonic spectrum, by frozen waves, found no imaginary mode at its own wavevectors."]}, "run_times": {"this_property": ["Drawing of randomly displaced supercells: 2 s on 4 vCPUs (AMD EPYC).", "r²SCAN single point, 66 runs: from 13 s (39 atoms, 4 k-points) to 51 s (65 atoms, 4 k-points) on 4 vCPUs (AMD EPYC), summing to 29 min.", "r²SCAN single point, 46 runs: from 8 s (52 atoms, 2×2×2 k-mesh) to 20 s (65 atoms, 12 k-points) on 16 vCPUs (AMD EPYC), summing to 9.8 min.", "r²SCAN DFPT permittivity and Born charges with their ground state (13 atoms, 105 k-points, further k-points of its own for the field's response): 19 s on 16 vCPUs (AMD EPYC).", "phono3py and FourPhonon, phonon Boltzmann transport with three-phonon scattering and randomly sampled four-phonon processes, after a fit of force constants to given forces (13 atoms, 630 three-phonon q-points): 7.4 min on 16 vCPUs (AMD EPYC).", "Together these used 6.6 vCPU-hours."]}}